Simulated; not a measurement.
{"formula": "BiRh3Te5", "space_group": "P2/m", "property": "Bader charges", "method": {"name": "r²SCAN, with Bader's analysis of the density", "program": "our DFT code", "known_error": "In our tests on over 100 crystals, our DFT code's and VASP's mean charges of an element differed by 0.01 e in the median, and by about 0.3 e at most, in perchlorates, where our DFT code's match a calculation with all the electrons."}, "notes": ["Sites are numbered by element in the order of the structure's list, and are given only where an element's atoms differ by 0.05 e or more.", "A Bader charge is not an oxidation state: in a salt it's usually smaller, and in an alloy it also counts how the atoms share the space.", "Our own script averages the atoms' charges, and gives any maximum of the density on a bond between two like atoms of a non-metal or metalloid to those atoms.", "Electrons between the atoms, as in an electride, count as an atom's unless the density has a maximum there.", "The values leave out spin–orbit coupling."], "structure": {"cell": {"a": 5.473, "b": 4.101, "c": 19.47, "beta": 91.26}, "sites": [["Bi", "2m", 0.2274, 0, 0.2115], ["Rh", "1a", 0, 0, 0], ["Rh", "1h", 0.5, 0.5, 0.5], ["Rh", "2m", 0.008, 0, 0.6644], ["Rh", "2n", 0.49, 0.5, 0.8354], ["Te", "2m", 0.2147, 0, 0.8786], ["Te", "2m", 0.224, 0, 0.5435], ["Te", "2n", 0.2751, 0.5, 0.3768], ["Te", "2n", 0.2797, 0.5, 0.7118], ["Te", "2n", 0.2805, 0.5, 0.0446]], "relaxed_in": "r²SCAN", "starting_structure": "a guess, made by putting other elements into another crystal's structure, and relaxing or resizing it with learned potentials"}, "values": {"mean_charges_e": {"Bi": 0.48, "Rh": -0.26, "Te": 0.06}, "charges_of_unlike_sites_e": {"Rh1": -0.18, "Rh2": -0.2, "Rh3": -0.26, "Rh4": -0.33, "Te1": -0.06, "Te2": 0.11, "Te3": 0.08, "Te4": 0.05, "Te5": 0.11}, "mean_basin_volumes_Å3": {"Bi": 26.1, "Rh": 18.6, "Te": 27.3}}, "ground_state": {"method": "r²SCAN", "program": "our DFT code", "energy_above_hull_meV_per_atom": 21, "magnetic_order": "none"}, "run_times": {"this_property": ["Our DFT code, r²SCAN single point with Bader charges (18 atoms, 224 k-points): 38 s on 16 vCPUs (Intel Xeon)."]}}